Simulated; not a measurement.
{"formula": "RaLaCuS3", "space_group": "Cmcm", "property": "orbital make-up of the electronic states", "method": {"name": "r²SCAN+rVV10, with Löwdin's projections of the states", "program": "our DFT code", "known_error": "In our tests on 61 crystals, our DFT code and VASP agreed within 0.05 eV on a centre and 1 point on a share nine times in ten, but another choice of orbitals often changes a share by 10 to 60% of itself, and typically moves a centre by 0.1 eV, or by 0.3 for an early metal's d and 0.7 for a metal's p."}, "notes": ["Our DFT code projects the states on free atoms' orbitals, made orthogonal by Löwdin's method, and our own script averages over energy, so counts and shares are approximate.", "A shell's centre is the mean energy of the middle 80% of its filled states, over all its element's atoms, and its marks are the means around their 10% and 90% points. Its count includes its share of the bonds, so a formally empty shell has one too.", "Energies are from the valence-band top, and states are counted down to −12 eV, or −17 for La 5d and S 3p. A shell may have gaps between its marks, so its centre is a mean and needn't be a level. Weight in a distant band can pull a mark far out, and the centre too.", "The shares of the highest filled and the lowest empty state are means over any states that are degenerate with them. Those within 0.3 eV can differ, since a flatter band nearby can outweigh that state.", "The rest of the states lies in shells that aren't named, such as most elements' outer s, or in no orbital, as between the atoms. Most metals' empty p shells aren't projected on, so their neighbours' counts and shares take in part of that weight.", "The empty d shell of Ra is projected on for the shares, and not for the counts.", "The d shells of Ra and La are wide enough to take in part of the neighbours' states, so their weight in the filled states can be too high.", "The f shell of La is empty in the free atom, so its count is mixed in from other states, and its weight in the filled states depends much on the projection.", "The values leave out spin–orbit coupling.", "The remaining notes are on the crystal's structure and ground state.", "Nearly all the compounds of Ra from which the hull is built are copies of like elements' compounds, so a missing competing phase is likelier than usual.", "r²SCAN+rVV10 puts Cu's and Ag's filled d levels too high, so such a compound's gap is typically 0.6 to 1.1 eV too narrow, and can close."], "structure": {"cell": {"a": 4.17, "b": 13.728, "c": 10.754}, "sites": [["Ra", "4c", 0, 0.2579, 0.25], ["La", "4a", 0, 0, 0], ["Cu", "4c", 0, 0.5354, 0.25], ["S", "4c", 0, 0.9382, 0.25], ["S", "8f", 0, 0.3662, 0.5727]], "relaxed_in": "r²SCAN+rVV10", "starting_structure": "a guess, made by putting other elements into another crystal's structure, with its cell estimated from like compounds, by learned potentials and a fit to DFT's volumes"}, "values": {"filled_shells": {"La 5d": {"electrons_per_atom": 1.9, "centre_eV": null, "lower_mark_eV": null, "upper_mark_eV": -0.8}, "La 4f": {"electrons_per_atom": 0.2, "centre_eV": -1.43, "lower_mark_eV": -3.9, "upper_mark_eV": -0.3}, "Cu 3d": {"electrons_per_atom": 9.8, "centre_eV": -1.46, "lower_mark_eV": -3.0, "upper_mark_eV": -0.4}, "S 3p": {"electrons_per_atom": 5.0, "centre_eV": -2.38, "lower_mark_eV": -3.9, "upper_mark_eV": -0.6}}, "shares_within_0.3_eV_of_the_valence_band_top_percent": {"Cu 3d": 48, "S 3p": 43, "La 4f": 2, "La 5d": 2, "Ra 6d": 2, "the rest": 3}, "shares_within_0.3_eV_of_the_conduction_band_bottom_percent": {"La 5d": 48, "Ra 6d": 35, "S 3p": 5, "Cu 3d": 4, "La 4f": 1, "the rest": 6}, "shares_of_the_highest_filled_state_percent": {"S 3p": 50, "Cu 3d": 44, "La 4f": 4, "the rest": 1}, "shares_of_the_lowest_empty_state_percent": {"La 5d": 47, "Ra 6d": 37, "Cu 3d": 6, "S 3p": 4, "the rest": 5}}, "ground_state": {"method": "r²SCAN+rVV10", "program": "our DFT code", "energy_above_hull_meV_per_atom": 0, "magnetic_order": "none"}, "notes_on_the_results": {"notes": ["Part of La 5d lies far down, among the s bands, which pull its lower mark down to −12.1 eV, and can pull its centre too, which comes out at −3.67 eV, so neither is given as a value."]}, "run_times": {"this_property": ["Our DFT code, r²SCAN+rVV10 single point with density of states, 2 runs (12 atoms, 147 k-points, 1,176-point k-mesh for the density of states): 47 to 55 s each on 16 vCPUs.", "Of these, the runs added for the analysis of the shells (methods run: r²SCAN+rVV10) used 13 vCPU-minutes.", "Of these, the runs added for the analysis of the band edges (methods run: r²SCAN+rVV10) used 15 vCPU-minutes.", "A calculation may also rest on runs that weren't added for it."]}}